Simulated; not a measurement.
{"material": "Pnma CoB(110) on P-1 Ca₂V₂O₇(001)", "family": "metals on semiconductors and insulators", "design": {"substrate": "Ca2V2O7", "film": "CoB", "fit": 1}, "method": "One abrupt interface between two stoichiometric slabs in vacuum, at 0 K, with the film strained to the substrate. Indices are on the axes of each space group's standard setting. Each crystal was relaxed beforehand in r²SCAN+rVV10 in VASP. The learned potential PET-MAD ranked its faces and endings, and with D3 chose the arrangement, and but for magnetic metals and some other magnets set the film's thinning and inner displacements and each slab's far face, which DFT holds as they are. r²SCAN+rVV10 in our DFT code (PAW, 480 eV, dipole correction) relaxed up to 6 Å on each side of the interface, and the same atoms of each slab alone, for up to three pairs of endings. The values are those of the pair with the highest work of separation less the cost of its two cuts, which is the potential's less what the bare slabs gain in DFT. Band edges are those of the unstrained bulk crystals in HSE06, plus any spin–orbit shift from r²SCAN in VASP, lined up by the atoms' potentials in each slab's middle, and followed to the interface along any field there.", "check_against_measurements": {"summary": "The barriers were compared with published measurements on 249 pairs, whatever face was measured and with a pair's two barriers related by its measured gap, and were 0.45 eV off for electrons and 0.53 for holes (root mean square), with the largest misses on wide gaps. Their differences between two substrates under one metal beat predicting none, though for electrons only narrowly without the gaps of over 5 eV, but those between two metals on one substrate didn't: they were 0.44 eV off against 0.38, though 70% of those measured at 0.2 eV or more had the right sign. The works were compared with those of 62 pairs, mostly from liquid drops on ceramics or glass and then raised by 28% (the median by which the solid metals' calculated surface energies exceed their liquids' measured surface tensions), and were 0.76 J/m² too high on average, most of all on nitrides, SiC and diamond, and their differences were worse than predicting none (1.04 against 0.54 J/m²). The dipole is unchecked. Where two metals' barriers were calculated to differ by 0.65 eV or more, the measured difference was typically a third of that, so a ranking of metals is the calculation's, and may not hold in real contacts. The 25 electron barriers that were calculated at 0.6 eV or less, with 1.5 eV or more for holes, were 0.5 eV too low on average. About a fifth of the library was added after this comparison: most of its magnets, ordered alloys and semimetals, every crystal of over 24 atoms, and those with Pr, Nd or a noble gas. Eleven electron barriers with those metals, seven of them Cr's, were then 0.77 eV off, or 0.43 without Cr on BN, which was 2.2 eV too low. Three more were stopped unfinished.", "properties": {"electron barrier": {"bar": "missed, with an error in a change of substrate of 0.63 eV, against a bar of 0.40 and 1.31 for predicting no change", "least_change_taken_as_resolved": "0.65 eV"}, "hole barrier": {"bar": "missed, with an error in a change of substrate of 0.80 eV, against a bar of 0.40 and 1.71 for predicting no change", "least_change_taken_as_resolved": "0.8 eV"}}, "failed": {"a barrier's change between two metals on one substrate": "an error of 0.44 eV, against a bar of 0.40 and 0.38 for predicting no change", "work of separation": "an error in a change of 1.04 J/m², against a bar of 0.45 and 0.54 for predicting no change"}}, "known_limit": "Against measurements of liquid metals on crystals with a gap, this method's works of separation did worse than predicting no change. They are those of ideal, clean faces, and can be many times the measured ones, above all on diamond, SiC and nitrides.", "warnings": ["Nothing tests how far the two crystals would react in time, or whether this interface could be grown. Other faces, endings or oxygen contents can give very different values."], "caution": "Some of these results are doubtful; see the notes after them.", "substrate": {"formula": "Ca2V2O7", "space_group": "P-1", "lattice_lengths_A": [6.649, 6.915, 6.995], "face": "(001)", "cells_in_the_ending": 1, "outer_planes_before_relaxing": "O, O₂ at 1.3 Å, V at 1.8 Å, CaVO at 2.4 Å (the cut goes through a plane of VO₂, and leaves it partly filled, with O)", "on_the_relaxed_bare_face": "each element's outermost atom lies at a depth of 0.0 Å for O, 1.2 Å for V and 2.1 Å for Ca", "hse06_gap_eV": 4.51, "r2scan_rvv10_gap_without_spin_orbit_coupling_eV": 3.19, "spin_orbit_coupling_included": false, "bare_ionisation_energy_eV": 9.27, "bare_electron_affinity_eV": 4.76}, "film": {"formula": "CoB", "space_group": "Pnma", "lattice_lengths_A": [5.106, 3.041, 3.88], "face": "(110)", "cells_in_the_ending": 1, "outer_planes_before_relaxing": "B, Co at 0.4 Å, Co at 0.8 Å, B₂ at 1.2 Å (the cut goes through a plane of B₂, and leaves it partly filled, with B)", "on_the_relaxed_bare_face": "each element's outermost atom lies at a depth of 0.0 Å for B and 0.3 Å for Co", "note": "The lattice lengths are the unstrained crystal's, and the bare levels the strained film's.", "bare_work_function_eV": 5.32}, "fit": "4 cells of CoB(110) on 2 of Ca₂V₂O₇(001), with [1-1-1] along [010], in 91.3 Å² and 260 atoms; the film is strained by +1.8% and −2.8% in the plane and +0.4% along its normal", "values": {"electron_barrier_eV": 0.74, "hole_barrier_eV": 3.77, "work_of_separation_J_per_m2": 1.6, "shortest_distance_across_A": 1.38, "interface_dipole_eV": -0.17}, "standard_errors": {}, "definitions": {"electron_barrier_eV": "The substrate's conduction edge less the Fermi level.", "hole_barrier_eV": "The Fermi level less the substrate's valence edge.", "work_of_separation_J_per_m2": "The energy to part the interface into two relaxed slabs, with the film still strained.", "shortest_distance_across_A": "The shortest distance between an atom of the substrate and one of the film.", "interface_dipole_eV": "How far joining raises the film's levels against the substrate's, from where a common vacuum level puts them."}, "search": ["the learned potential PET-MAD, with D3's dispersion, relaxed 64 placings of 4 pairs of endings, and has a work of separation of 1.75 J/m² for this one", "Ca₂V₂O₇ ends, before relaxing and in one cell of its face, in O, O₂ at 1.3 Å, V at 1.8 Å, CaVO at 2.4 Å (the cut goes through a plane of VO₂, and leaves it partly filled, with O)", "CoB ends, before relaxing and in one cell of its face, in B, Co at 0.4 Å, Co at 0.8 Å, B₂ at 1.2 Å (the cut goes through a plane of B₂, and leaves it partly filled, with B)"], "other_endings": ["in the same DFT with Ca₂V₂O₇ ending in O, CaO₂ at 0.5 Å, CaVO at 1.1 Å, VO at 1.8 Å, which ranks 0.14 J/m² behind: electron barrier 0.78 eV, hole barrier 3.73 eV, dipole +1.25 eV and work of separation 1.40 J/m², with a bare ionisation energy of 7.80 eV for Ca₂V₂O₇ and B–O nearest across (its joined cell's furthest atom, of B, moved 1.19 Å)", "in the same DFT with Ca₂V₂O₇ ending in O, CaO₂ at 0.5 Å, CaVO at 1.1 Å, VO at 1.8 Å and CoB ending in Co, B₂ at 0.5 Å, Co at 0.9 Å, Co at 1.3 Å, which ranks 0.24 J/m² behind: electron barrier 0.80 eV, hole barrier 3.71 eV, dipole +1.09 eV and work of separation 1.18 J/m², with a bare ionisation energy of 7.80 eV for Ca₂V₂O₇, a bare work function of 5.18 eV for CoB and B–O nearest across (its joined cell's furthest atom, of O, moved 0.66 Å)"], "bonding": "shortest distance across 1.38 Å (B–O, the film's atom first); contacts within 1.17 times their covalent radii and 0.7 Å of both atoms' shortest: B–O 2.2 per nm² at 1.38–1.41 Å, Co–O 7.7 per nm² at 1.88–2.04 Å, B–V 2.2 per nm² at 2.38–2.74 Å, Co–V 3.3 per nm² at 2.42–3.17 Å, B–Ca 2.2 per nm² at 2.67–2.91 Å", "structure": {"cell_A": [[0.838, 6.864, 0.0], [-13.297, 0.0, 0.0], [0.0, 0.0, 43.2]], "symbols": "O O O V V Ca O O Ca O O O O Ca O O Ca V V O O O O O O V V Ca O O Ca O O O O Ca O Ca O V V O O O O O O V V Ca O O Ca O O O O Ca O O Ca V V O O O O O O V V Ca O O Ca O O O O Ca O O Ca V V O O O O O O V V Ca O O Ca O O O O Ca O Ca O V V O O O O O O V V Ca O O Ca O O O O Ca O O Ca V V O O O B Co Co B B Co Co B B Co Co B B Co Co B B Co Co B B Co Co B B Co Co B B Co Co B B Co Co B B Co Co B B Co Co B B Co Co B B Co Co B B Co Co B B Co Co B B Co Co B B Co Co B B Co Co B B Co Co B B Co Co B B Co Co B B Co Co B B Co Co B B Co Co B B Co Co B B Co Co B B Co Co B B Co Co B B Co Co B B Co Co B B Co Co B B Co Co B", "substrate_atoms": 132, "positions_from_the_learned_potential_A": [[-5.31, 0.09, 6.72], [-2.07, 5.5, 7.4], [0.01, 3.55, 8.16], [-3.44, 6.66, 7.91], [-1.11, 4.71, 8.64], [-4.47, 3.4, 8.9], [-3.59, 1.3, 8.47], [-4.27, 5.76, 9.11], [-1.43, 1.49, 9.22], [-2.2, 3.72, 9.54], [-0.46, 5.92, 9.63], [-6.23, 1.53, 10.69], [-4.7, 3.74, 11.21], [-5.31, 6.04, 11.21], [-2.51, 1.7, 11.31], [-3.08, 6.21, 11.75], [-2.33, 4.03, 11.82], [-5.65, 2.51, 11.95], [-2.99, 0.55, 12.41], [-0.62, 6.39, 12.56], [-0.3, 3.24, 12.75], [-4.67, 1.53, 13.01], [-5.2, 5.66, 13.78], [-2.92, 3.95, 14.04], [-2.59, 0.82, 14.22], [-0.22, 6.65, 14.37], [-4.21, 4.71, 14.86], [-0.91, 3.19, 15.05], [-0.13, 1.02, 15.05], [-0.7, 5.51, 15.47], [-4.53, 1.22, 15.47], [-5.16, 3.51, 15.65], [-3.58, 5.74, 16.05], [-2.72, 1.34, 17.02], [-1.14, 3.57, 17.42], [-1.78, 5.86, 17.61], [-5.6, 1.57, 17.61], [-5.39, 3.89, 18.02], [0.48, 6.06, 18.02], [-2.1, 2.37, 18.22], [-6.09, 0.43, 18.71], [-3.71, 6.26, 18.86], [-3.38, 3.13, 19.03], [-1.1, 1.43, 19.29], [-1.63, 5.55, 20.06], [-6.03, 3.85, 20.35], [-5.68, 0.68, 20.52], [-3.32, 6.5, 20.65], [-0.68, 4.55, 21.1], [-4.05, 3.02, 21.25], [-3.26, 0.86, 21.36], [-3.76, 5.35, 21.77], [-1.02, 1.01, 21.69], [-1.66, 3.3, 21.79], [-0.12, 5.48, 22.42], [-5.84, 1.37, 23.23], [-4.3, 3.57, 23.75], [-4.78, 5.9, 23.83], [-2.08, 1.4, 23.9], [-2.5, 5.91, 24.56], [-1.86, 3.79, 24.03], [-5.37, 2.43, 24.44], [-2.29, 0.28, 25.12], [0.1, 3.01, 25.04], [-4.31, 1.28, 25.48], [0.11, 6.42, 25.26], [-11.96, 0.09, 6.72], [-8.72, 5.5, 7.4], [-6.64, 3.55, 8.16], [-10.09, 6.66, 7.91], [-7.76, 4.71, 8.64], [-11.11, 3.4, 8.9], [-10.24, 1.3, 8.47], [-10.92, 5.76, 9.11], [-8.08, 1.49, 9.22], [-8.85, 3.72, 9.54], [-7.11, 5.92, 9.63], [-12.88, 1.53, 10.69], [-11.35, 3.74, 11.21], [-11.96, 6.04, 11.21], [-9.16, 1.7, 11.31], [-9.73, 6.21, 11.75], [-8.98, 4.03, 11.82], [-12.3, 2.51, 11.95], [-9.63, 0.55, 12.41], [-7.27, 6.39, 12.56], [-6.95, 3.24, 12.75], [-11.32, 1.53, 13.01], [-11.85, 5.66, 13.78], [-9.57, 3.95, 14.04], [-9.24, 0.82, 14.22], [-6.86, 6.65, 14.37], [-10.85, 4.71, 14.86], [-7.56, 3.19, 15.05], [-6.78, 1.02, 15.05], [-7.35, 5.51, 15.47], [-11.18, 1.22, 15.47], [-11.81, 3.51, 15.65], [-10.23, 5.74, 16.05], [-9.37, 1.34, 17.02], [-7.79, 3.57, 17.42], [-8.42, 5.86, 17.61], [-12.25, 1.57, 17.61], [-12.04, 3.89, 18.02], [-6.17, 6.06, 18.02], [-8.74, 2.37, 18.22], [-12.74, 0.43, 18.71], [-10.36, 6.26, 18.86], [-10.03, 3.13, 19.03], [-7.75, 1.43, 19.29], [-8.28, 5.55, 20.06], [-12.66, 3.85, 20.3], [-12.33, 0.68, 20.51], [-9.95, 6.53, 20.66], [-7.31, 4.61, 21.16], [-10.67, 3.07, 21.21], [-9.89, 0.9, 21.36], [-10.4, 5.39, 21.78], [-7.65, 1.09, 21.68], [-8.28, 3.37, 21.92], [-6.69, 5.63, 22.36], [-12.46, 1.12, 23.19], [-10.95, 3.41, 23.53], [-11.49, 5.72, 23.86], [-8.55, 1.21, 24.05], [-9.24, 5.71, 24.91], [-8.74, 3.58, 24.17], [-11.88, 2.19, 24.33], [-9.09, 0.29, 25.32], [-6.74, 3.24, 25.07], [-10.79, 1.33, 25.39], [-6.67, 5.92, 25.45], [-12.12, 1.91, 36.48], [-10.55, 3.26, 36.15], [-1.57, 5.21, 35.71], [-0.06, 6.51, 35.64], [-0.69, 3.46, 35.39], [-12.5, 4.84, 34.95], [-12.36, 2.39, 34.55], [-10.87, 3.79, 34.26], [-0.79, 5.79, 34.02], [-0.2, 0.32, 33.62], [-0.92, 3.86, 33.29], [0.56, 5.26, 32.93], [-0.03, 2.12, 32.73], [-11.83, 3.52, 32.33], [-1.04, 6.19, 31.99], [-0.4, 0.75, 31.61], [-0.12, 4.44, 31.43], [-11.94, 5.84, 31.04], [-0.23, 2.54, 30.7], [-12.07, 3.92, 30.32], [-2.01, 5.94, 30.12], [-1.37, 0.47, 29.77], [-0.36, 4.86, 29.36], [-12.18, 6.28, 29.0], [-12.74, 3.08, 28.83], [-11.25, 4.5, 28.53], [-2.22, 6.38, 28.09], [-11.38, 2.64, 27.69], [-1.35, 4.7, 27.45], [0.18, 6.03, 27.13], [0.26, 3.58, 26.87], [-11.48, 4.76, 26.63], [-8.58, 3.62, 36.48], [-7.02, 4.98, 36.15], [-12.18, 0.06, 35.71], [-10.66, 1.36, 35.64], [-10.46, 5.17, 35.39], [-8.97, 6.56, 34.95], [-8.82, 4.11, 34.55], [-7.33, 5.51, 34.26], [-11.39, 0.64, 34.02], [-9.96, 2.04, 33.62], [-10.68, 5.58, 33.29], [-10.04, 0.12, 32.93], [-9.79, 3.83, 32.73], [-8.3, 5.24, 32.33], [-11.65, 1.04, 31.99], [-10.17, 2.47, 31.61], [-9.88, 6.16, 31.43], [-9.24, 0.71, 31.03], [-9.99, 4.25, 30.69], [-8.53, 5.66, 30.28], [-12.62, 0.78, 30.11], [-11.12, 2.19, 29.75], [-10.12, 6.58, 29.38], [-9.47, 1.11, 28.97], [-9.2, 4.82, 28.78], [-7.76, 6.22, 28.41], [-12.85, 1.2, 28.12], [-7.92, 4.27, 27.63], [-11.12, 6.34, 27.47], [-10.5, 0.93, 27.22], [-9.61, 5.23, 26.74], [-7.01, 5.28, 26.63], [-5.05, 5.34, 36.48], [-3.49, 6.7, 36.15], [-8.64, 1.78, 35.71], [-7.12, 3.08, 35.64], [-7.76, 0.02, 35.39], [-6.27, 1.41, 34.95], [-5.29, 5.82, 34.55], [-4.64, 0.36, 34.26], [-7.86, 2.35, 34.02], [-6.43, 3.76, 33.62], [-7.99, 0.43, 33.29], [-6.51, 1.83, 32.93], [-6.26, 5.55, 32.73], [-5.6, 0.09, 32.33], [-8.11, 2.76, 31.99], [-6.63, 4.18, 31.61], [-7.18, 1.01, 31.43], [-5.74, 2.41, 31.04], [-6.48, 5.97, 30.67], [-5.85, 0.51, 30.31], [-9.07, 2.49, 30.09], [-7.61, 3.9, 29.73], [-7.42, 1.44, 29.28], [-5.96, 2.87, 28.96], [-5.64, 6.53, 28.85], [-5.0, 1.08, 28.49], [-9.3, 2.92, 28.07], [-4.23, 6.08, 27.61], [-8.45, 1.22, 27.39], [-6.8, 2.62, 26.94], [-6.78, 0.16, 26.94], [-5.25, 1.27, 26.54], [-2.35, 0.19, 36.48], [-0.79, 1.55, 36.15], [-5.11, 3.49, 35.71], [-3.59, 4.8, 35.64], [-4.23, 1.74, 35.39], [-2.74, 3.12, 34.95], [-2.59, 0.68, 34.55], [-1.1, 2.08, 34.26], [-4.32, 4.07, 34.02], [-2.9, 5.47, 33.62], [-4.45, 2.15, 33.29], [-2.98, 3.55, 32.93], [-3.56, 0.4, 32.73], [-2.07, 1.81, 32.33], [-4.58, 4.47, 31.99], [-3.1, 5.9, 31.61], [-3.65, 2.73, 31.43], [-2.17, 4.14, 31.05], [-3.78, 0.82, 30.7], [-2.31, 2.22, 30.33], [-5.57, 4.21, 30.12], [-4.07, 5.62, 29.74], [-3.91, 3.14, 29.44], [-2.4, 4.58, 29.03], [-2.95, 1.37, 28.85], [-1.49, 2.76, 28.53], [-5.75, 4.67, 28.03], [-1.56, 0.89, 27.65], [-4.85, 2.94, 27.53], [-3.36, 4.32, 27.34], [-3.12, 1.88, 26.89], [-1.83, 3.25, 26.68]], "relaxed_positions_A": [[-5.31, 0.09, 6.72], [-2.07, 5.5, 7.4], [0.01, 3.55, 8.16], [-3.44, 6.66, 7.91], [-1.11, 4.71, 8.64], [-4.47, 3.4, 8.9], [-3.59, 1.3, 8.47], [-4.27, 5.76, 9.11], [-1.43, 1.49, 9.22], [-2.2, 3.72, 9.54], [-0.46, 5.92, 9.63], [-6.23, 1.53, 10.69], [-4.7, 3.74, 11.21], [-5.31, 6.04, 11.21], [-2.51, 1.7, 11.31], [-3.08, 6.21, 11.75], [-2.33, 4.03, 11.82], [-5.65, 2.51, 11.95], [-2.99, 0.55, 12.41], [-0.62, 6.39, 12.56], [-0.3, 3.24, 12.75], [-4.67, 1.53, 13.01], [-5.2, 5.66, 13.78], [-2.92, 3.95, 14.04], [-2.59, 0.82, 14.22], [-0.22, 6.65, 14.37], [-4.21, 4.71, 14.86], [-0.91, 3.19, 15.05], [-0.13, 1.02, 15.05], [-0.7, 5.51, 15.47], [-4.53, 1.22, 15.47], [-5.16, 3.51, 15.65], [-3.58, 5.74, 16.05], [-2.72, 1.34, 17.02], [-1.14, 3.57, 17.42], [-1.78, 5.86, 17.61], [-5.6, 1.57, 17.61], [-5.39, 3.89, 18.02], [0.48, 6.06, 18.02], [-2.1, 2.37, 18.22], [-6.09, 0.43, 18.71], [-3.71, 6.26, 18.86], [-3.38, 3.13, 19.03], [-1.1, 1.43, 19.29], [-1.63, 5.55, 20.06], [-6.03, 3.85, 20.32], [-5.7, 0.67, 20.51], [-3.31, 6.52, 20.65], [-0.66, 4.55, 21.1], [-4.06, 3.05, 21.31], [-3.26, 0.9, 21.31], [-3.76, 5.38, 21.78], [-1.02, 1.01, 21.75], [-1.65, 3.31, 21.8], [-0.08, 5.49, 22.38], [-5.8, 1.38, 23.21], [-4.29, 3.6, 23.73], [-4.76, 5.91, 23.89], [-2.07, 1.4, 23.88], [-2.5, 5.89, 24.55], [-1.89, 3.76, 24.06], [-5.34, 2.43, 24.43], [-2.28, 0.26, 25.1], [0.1, 3.07, 24.98], [-4.31, 1.25, 25.45], [0.11, 6.4, 25.22], [-11.96, 0.09, 6.72], [-8.72, 5.5, 7.4], [-6.64, 3.55, 8.16], [-10.09, 6.66, 7.91], [-7.76, 4.71, 8.64], [-11.11, 3.4, 8.9], [-10.24, 1.3, 8.47], [-10.92, 5.76, 9.11], [-8.08, 1.49, 9.22], [-8.85, 3.72, 9.54], [-7.11, 5.92, 9.63], [-12.88, 1.53, 10.69], [-11.35, 3.74, 11.21], [-11.96, 6.04, 11.21], [-9.16, 1.7, 11.31], [-9.73, 6.21, 11.75], [-8.98, 4.03, 11.82], [-12.3, 2.51, 11.95], [-9.63, 0.55, 12.41], [-7.27, 6.39, 12.56], [-6.95, 3.24, 12.75], [-11.32, 1.53, 13.01], [-11.85, 5.66, 13.78], [-9.57, 3.95, 14.04], [-9.24, 0.82, 14.22], [-6.86, 6.65, 14.37], [-10.85, 4.71, 14.86], [-7.56, 3.19, 15.05], [-6.78, 1.02, 15.05], [-7.35, 5.51, 15.47], [-11.18, 1.22, 15.47], [-11.81, 3.51, 15.65], [-10.23, 5.74, 16.05], [-9.37, 1.34, 17.02], [-7.79, 3.57, 17.42], [-8.42, 5.86, 17.61], [-12.25, 1.57, 17.61], [-12.04, 3.89, 18.02], [-6.17, 6.06, 18.02], [-8.74, 2.37, 18.22], [-12.74, 0.43, 18.71], [-10.36, 6.26, 18.86], [-10.03, 3.13, 19.03], [-7.75, 1.43, 19.29], [-8.28, 5.55, 20.06], [-12.65, 3.85, 20.28], [-12.34, 0.68, 20.5], [-9.95, 6.54, 20.66], [-7.3, 4.61, 21.16], [-10.67, 3.08, 21.25], [-9.88, 0.92, 21.33], [-10.39, 5.41, 21.78], [-7.65, 1.08, 21.75], [-8.26, 3.38, 21.93], [-6.65, 5.62, 22.34], [-12.46, 1.13, 23.17], [-10.91, 3.39, 23.53], [-11.44, 5.73, 23.89], [-8.52, 1.2, 24.07], [-9.24, 5.64, 24.89], [-8.73, 3.52, 24.22], [-11.88, 2.2, 24.34], [-9.08, 0.23, 25.33], [-6.71, 3.2, 25.08], [-10.82, 1.23, 25.36], [-6.68, 5.84, 25.39], [-12.13, 1.95, 36.5], [-10.57, 3.31, 36.17], [-1.59, 5.25, 35.74], [-0.07, 6.56, 35.66], [-0.71, 3.5, 35.41], [-12.52, 4.88, 34.97], [-12.37, 2.44, 34.58], [-10.88, 3.84, 34.28], [-0.81, 5.83, 34.04], [-0.22, 0.37, 33.65], [-0.94, 3.91, 33.31], [0.54, 5.31, 32.95], [-0.04, 2.16, 32.75], [-11.85, 3.57, 32.36], [-1.06, 6.23, 32.01], [-0.42, 0.8, 31.63], [-0.13, 4.49, 31.46], [-11.96, 5.87, 31.07], [-0.24, 2.58, 30.7], [-12.08, 3.97, 30.33], [-2.01, 5.96, 30.14], [-1.35, 0.47, 29.79], [-0.38, 4.89, 29.35], [-12.19, 6.29, 29.02], [-12.74, 3.09, 28.85], [-11.26, 4.49, 28.51], [-2.22, 6.38, 28.08], [-11.39, 2.6, 27.7], [-1.34, 4.67, 27.46], [0.19, 6.01, 27.1], [0.31, 3.55, 26.82], [-11.48, 4.76, 26.63], [-8.6, 3.67, 36.5], [-7.04, 5.02, 36.17], [-12.19, 0.1, 35.74], [-10.67, 1.41, 35.66], [-10.47, 5.22, 35.41], [-8.98, 6.6, 34.97], [-8.84, 4.15, 34.58], [-7.35, 5.55, 34.28], [-11.41, 0.68, 34.04], [-9.98, 2.08, 33.65], [-10.7, 5.62, 33.31], [-10.06, 0.16, 32.95], [-9.81, 3.88, 32.75], [-8.31, 5.28, 32.36], [-11.66, 1.09, 32.01], [-10.18, 2.51, 31.63], [-9.9, 6.2, 31.46], [-9.26, 0.73, 31.05], [-10.0, 4.3, 30.69], [-8.54, 5.69, 30.29], [-12.61, 0.8, 30.14], [-11.1, 2.2, 29.77], [-10.14, 6.6, 29.36], [-9.48, 1.13, 28.98], [-9.21, 4.83, 28.79], [-7.78, 6.23, 28.38], [-12.85, 1.21, 28.11], [-7.91, 4.26, 27.64], [-11.13, 6.33, 27.49], [-10.5, 0.88, 27.17], [-9.6, 5.22, 26.73], [-7.01, 5.27, 26.61], [-5.07, 5.38, 36.5], [-3.5, 6.74, 36.17], [-8.66, 1.82, 35.74], [-7.14, 3.13, 35.66], [-7.78, 0.07, 35.41], [-6.29, 1.45, 34.97], [-5.31, 5.87, 34.58], [-4.65, 0.4, 34.28], [-7.87, 2.4, 34.04], [-6.45, 3.8, 33.65], [-8.01, 0.48, 33.31], [-6.53, 1.88, 32.95], [-6.27, 5.59, 32.75], [-5.62, 0.14, 32.36], [-8.13, 2.8, 32.01], [-6.65, 4.23, 31.63], [-7.2, 1.05, 31.46], [-5.75, 2.44, 31.06], [-6.49, 6.02, 30.67], [-5.85, 0.55, 30.32], [-9.07, 2.52, 30.11], [-7.6, 3.92, 29.74], [-7.45, 1.46, 29.28], [-5.97, 2.89, 28.97], [-5.65, 6.54, 28.86], [-5.02, 1.11, 28.47], [-9.31, 2.92, 28.04], [-4.23, 6.09, 27.61], [-8.46, 1.2, 27.41], [-6.78, 2.59, 26.93], [-6.78, 0.12, 26.92], [-5.23, 1.17, 26.52], [-2.37, 0.23, 36.5], [-0.81, 1.59, 36.17], [-5.13, 3.54, 35.74], [-3.61, 4.84, 35.66], [-4.25, 1.78, 35.41], [-2.75, 3.17, 34.97], [-2.61, 0.72, 34.58], [-1.12, 2.12, 34.28], [-4.34, 4.11, 34.04], [-2.91, 5.52, 33.65], [-4.47, 2.19, 33.31], [-2.99, 3.59, 32.95], [-3.58, 0.44, 32.75], [-2.08, 1.85, 32.36], [-4.6, 4.52, 32.01], [-3.12, 5.94, 31.63], [-3.67, 2.77, 31.46], [-2.19, 4.16, 31.07], [-3.78, 0.87, 30.7], [-2.31, 2.25, 30.34], [-5.57, 4.24, 30.13], [-4.05, 5.63, 29.75], [-3.92, 3.16, 29.43], [-2.41, 4.59, 29.02], [-2.96, 1.38, 28.86], [-1.49, 2.76, 28.52], [-5.76, 4.69, 28.03], [-1.55, 0.87, 27.68], [-4.83, 2.95, 27.53], [-3.37, 4.32, 27.31], [-3.11, 1.86, 26.87], [-1.83, 3.24, 26.68]], "largest_force_eV_per_A": 0.049}, "notes_on_the_results": {"warnings": ["Ca₂V₂O₇'s bare levels, and so the dipole, are those of its partly filled plane, and may be far from a real surface's. So may the line-up, where the crystals hardly bond.", "The joined cell has rearranged, moving an atom of O in Ca₂V₂O₇ by 2.5 Å and an atom of B in CoB by 1.7 Å, and another search could end elsewhere."]}, "run_times": ["structure search with the learned potential PET-MAD and D3 (260 atoms): 882 s on 16 vCPUs (Intel Xeon).", "r²SCAN+rVV10 potentials and edges of a bulk crystal in our DFT code (22 atoms): 8 s on 16 vCPUs (AMD EPYC).", "HSE06 band edges of a bulk crystal in our DFT code (22 atoms): 12 s on 60 vCPUs (AMD EPYC).", "r²SCAN+rVV10 relaxation of a slab in our DFT code, 7 runs (128 to 260 atoms): 102 to 1,207 s each on 16 vCPUs (AMD EPYC, Intel Xeon).", "r²SCAN+rVV10 single point of a slab in our DFT code, 3 runs (260 atoms): 538 to 974 s each on 60 vCPUs (AMD EPYC, Intel Xeon).", "r²SCAN+rVV10 single point of a slab in our DFT code, 4 runs (128 to 132 atoms): 157 to 330 s each on 16 vCPUs (AMD EPYC, Intel Xeon)."]}